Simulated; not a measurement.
{"property": "how strain changes a hop's barrier", "host": "germanium", "formula": "Ge", "defect": "an interstitial Mo", "symbol": "Mo_i", "charges": [0], "method": "Plane-wave PAW DFT, as the runs below name it.", "no_result": "The saddle search didn't converge in 20 steps: the largest force is 2.18e-02 eV/Å against 2.5e-02, and the curvature -1.336 eV/Å².", "run_times": ["r²SCAN relaxation and search for lower states of the perfect supercell, in the DFT code (256 atoms): 252 s on 32 vCPUs (AMD EPYC).", "r²SCAN relaxation and search for lower states, in the DFT code (257 atoms): 2,015 s on 32 vCPUs (AMD EPYC).", "r²SCAN relaxations and searches for lower states under strain of the perfect supercell, in the DFT code, 3 runs (256 atoms): 372 to 753 s each on 32 vCPUs (AMD EPYC).", "r²SCAN relaxations and searches for lower states under strain, in the DFT code (257 atoms): 18,877 s on 32 vCPUs (Intel Xeon).", "r²SCAN saddle search and search for lower states, in the DFT code, 2 runs (257 atoms): 7,196 to 21,861 s each on 32 vCPUs (AMD EPYC, Intel Xeon)."]}